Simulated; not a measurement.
{"series": "Adsorption of the compounds SiX4 on Ge(100)-(2×1), with one H on each dimer atom, beyond DFT", "what_changes": "the ligands", "about": "These values are gathered from the members' own records, and the series may have further members that aren't given here. A pair of members is compared in the methods that have both. The methods disagree on it if two put it in opposite orders, each by more than any stated margin, and it's otherwise too close to tell if one is within that margin. Signs are counted likewise. A percentage is null where the mean size is within the margin. Agreement between methods doesn't show that they're right.", "quantities": [{"quantity": "adsorption energy, in eV", "methods_and_checks": ["Plane-wave PAW DFT, with one adsorbate in a periodic slab's cell. A learned potential proposed the poses, r²SCAN+rVV10 relaxed the best, and the other functionals took its lowest structure, which they relaxed again on metals and left as it was elsewhere, so another form may be lower in them. Each value is for the lowest structure found in which the adsorbate stays whole, counted from the clean slab and the free adsorbate, and is negative for binding. A member that reacted in every start, or in effect in its lowest structure, is missing. Reactions weren't searched for and no barrier was calculated, so a member with no remark on a lower product may be only metastable too. Members can also differ in their cell, as each one's coverage shows, and unlike surfaces in their slab's thickness and in how fully they're ended. The methods beyond DFT are single points on r²SCAN+rVV10's structures. The RPA takes the whole slab and PBEsol's orbitals, and rSE adds renormalised single excitations. A CCSD(T)-corrected value is RPA+rSE's on the slab, or failing that r²SCAN+rVV10's, plus CCSD(T)'s difference from it on a capped cluster."], "members": [{"member": "SiH4", "note": "0.8 per nm²; no bond to the surface; in r²SCAN+rVV10 its class is unchecked against measurements; in RPA+rSE its class is unchecked against measurements", "RPA+rSE": -0.23, "RPA": -0.17, "r²SCAN+rVV10": -0.21, "rev-vdW-DF2": -0.2, "RPBE-D3": -0.19, "HSE06-D3": -0.32, "ωB97M-V": -0.28}, {"member": "SiCl4", "note": "0.8 per nm²; no bond to the surface; in r²SCAN+rVV10 its class is unchecked against measurements; in RPA+rSE its class is unchecked against measurements", "RPA+rSE": -0.37, "RPA": -0.3, "r²SCAN+rVV10": -0.34, "rev-vdW-DF2": -0.29, "RPBE-D3": -0.32, "HSE06-D3": -0.5, "ωB97M-V": -0.44}], "agreement": {"margin": 0.05, "all methods": {"on_each_member's_sign": {"agree": 2, "disagree": 0}, "on_each_pair's_order": {"agree": 1, "disagree": 0}}, "RPA against RPA+rSE": {"on_each_member's_sign": {"agree": 2, "disagree": 0}, "on_each_pair's_order": {"agree": 1, "disagree": 0}, "mean_difference": 0.065, "mean_absolute_difference_as_percent_of_the_mean_size": 21.7, "mean_absolute_difference_in_changes_between_members_as_percent_of_their_mean_size": 7.1}, "r²SCAN+rVV10 against RPA+rSE": {"on_each_member's_sign": {"agree": 2, "disagree": 0}, "on_each_pair's_order": {"agree": 1, "disagree": 0}, "mean_difference": 0.025, "mean_absolute_difference_as_percent_of_the_mean_size": 8.3, "mean_absolute_difference_in_changes_between_members_as_percent_of_their_mean_size": 7.1}, "rev-vdW-DF2 against RPA+rSE": {"on_each_member's_sign": {"agree": 2, "disagree": 0}, "on_each_pair's_order": {"agree": 1, "disagree": 0}, "mean_difference": 0.055, "mean_absolute_difference_as_percent_of_the_mean_size": 18.3, "mean_absolute_difference_in_changes_between_members_as_percent_of_their_mean_size": 35.7}, "RPBE-D3 against RPA+rSE": {"on_each_member's_sign": {"agree": 2, "disagree": 0}, "on_each_pair's_order": {"agree": 1, "disagree": 0}, "mean_difference": 0.045, "mean_absolute_difference_as_percent_of_the_mean_size": 15.0, "mean_absolute_difference_in_changes_between_members_as_percent_of_their_mean_size": 7.1}, "HSE06-D3 against RPA+rSE": {"on_each_member's_sign": {"agree": 2, "disagree": 0}, "on_each_pair's_order": {"agree": 1, "disagree": 0}, "mean_difference": -0.11, "mean_absolute_difference_as_percent_of_the_mean_size": 36.7, "mean_absolute_difference_in_changes_between_members_as_percent_of_their_mean_size": 28.6}, "ωB97M-V against RPA+rSE": {"on_each_member's_sign": {"agree": 2, "disagree": 0}, "on_each_pair's_order": {"agree": 1, "disagree": 0}, "mean_difference": -0.06, "mean_absolute_difference_as_percent_of_the_mean_size": 20.0, "mean_absolute_difference_in_changes_between_members_as_percent_of_their_mean_size": 14.3}}}]}